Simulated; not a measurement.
{"reaction": "TiF4 + AlI3 → TiF3I + AlFI2", "what": "Exchange of ligands in the gas: F on Ti changes places with I on the Al of AlI3.", "about": "One reaction of two uncharged molecules in the gas. The first is a precursor for atomic layer or chemical vapour deposition, a fragment of one or the product of its earlier exchanges, and the other a co-reactant, etchant, by-product or radical that it may meet. Such reactions run where doses overlap, and are only analogues of those on a surface. The reaction was listed by rule, so the same pair may react faster in another way, and its molecules may never have been made. Each is taken as a monomer, though some, such as BH3 and many of Al's, dimerise. Formulas show which atoms are joined, and no multiple bonds.", "method": {"program": "PySCF 2.15.1, in Gaussian basis sets with density fitting. Elements beyond Kr have scalar-relativistic core potentials, and lighter ones no relativity.", "search": "The learned potential OrbMol-v2 searched each molecule's shapes, conformers and spins. It sought the path from random guesses with the bonds half made, and by drawing the free molecules together, and followed each saddle down on both sides. Isomers of one complex are taken to interconvert freely.", "structures": "The lowest few forms of each molecule and the lowest path's saddles were relaxed in ωB97X-D3(BJ), in def2-TZVP with def2-SVP on C and H. So were that path's intermediates, and the reactants' complex and the deepest one where the potential binds them by over 34 kJ/mol, in one whole spin. That functional also gave the harmonic vibrations (by finite differences), the dipoles, the Mayer bond orders and the Hirshfeld charges, whose free atoms are spherical, spin-restricted Hartree–Fock ones.", "energies": "Single points on those structures in def2-TZVPD, with no counterpoise correction. ωB97M-V is the main method, and each molecule has the spin that is lowest in it. Open shells are unrestricted, and so is a singlet saddle, pair's complex or molecule with a partly filled d shell, where ωB97X-D3(BJ) finds that lower. Those states were tested for stability only in that functional, from which the others start. The d⁰ molecules of Cr, Ru and Os were tested too, unless a doubt says otherwise, but are taken as open shells only where all four functionals prefer that by 8 kJ/mol or more, since exact exchange favours it. Other singlet molecules are restricted and untested. r²SCAN has no exact exchange, and usually puts barriers too low. Spin–orbit coupling is left out, but for the levels of free O, OH and halogen atoms, which are from separate first-order PBE0 runs in our DFT code.", "CCSD(T)": "On restricted Hartree–Fock orbitals with a frozen core, in def2-TZVPP, plus MP2's change on going to def2-QZVPP. It isn't extrapolated to a complete basis. Transition metals' outer s and p shells, and the d shells of Ga to Br and In to I, are correlated in these valence bases with no counterpoise correction, which overbinds their saddles and complexes (by up to 26 kJ/mol, or 39%, in a few tests in MP2).", "thermal_terms": "Ideal gases at 1 bar, of rigid rotors with unscaled harmonic vibrations, each in one conformer. The entropy of modes under about 100 cm⁻¹ is damped by Grimme's formula. All the methods share these terms.", "rates": "Transition-state theory from the free reactants over each saddle, with Eckart's tunnelling. That is in series with their meeting, as hard spheres 5 Å across, and with the products' parting, by detailed balance with such a meeting (or for a single product, with its falling apart at kT/h). They're forward rates, in the limit of high pressure, with any complex in a steady state. An error of 10 kJ/mol changes one eightfold at 300 °C. The shared entropies' error can be tenfold too, and isn't in the spread."}, "known_errors": ["Against measurements on small molecules, ωB97M-V missed three of our five marks. Its reaction enthalpies are off by 7 kJ/mol on average (8%) in 27 cases with no transition metal, which passed, and by 20 (24%) in 14 with one, which missed. Its 16 rates of abstraction are off threefold on average, which passed. Its 12 other rates are off twentyfold, and their changes between like cases by 106%, which missed. The worst are its only two of transition metals: Ti(NMe2)4 with NH3 is ten million times too slow, for no known reason, and Fe(CO)4 with H2, which changes spin, 20,000 times too fast. Its 20 activation energies are off by 7 kJ/mol (42%), which missed. In that order CCSD(T), which lacks that Ti case, is off by 6%, 16%, elevenfold, eightfold and 21%. Four more cases have no calculated rate. Nearly all the rates are of silanes and germanes, and none is of Mo, W, Ru, Rh or Ir, nor of an exchange between centres, a silylation, an addition to an oxo or a transfer of O.", "In 47 random cases with a rate, most of them small, a separate search from other random starts gave one over ten times higher in 1 (2%), by 300,000 times, and over ten times lower in 2.", "DFT refines only the potential's lowest saddle for a stage, unless that fails. "], "molecules": {"TiF4": {"spin": "singlet", "reacting_bonds": ["Ti–F 1.74 Å, order 0.98"], "dipole_D": 0.0, "symmetry_number": 12}, "AlI3": {"spin": "singlet", "reacting_bonds": ["Al–I 2.43 Å, order 1.29"], "charges_e": ["Al +0.35"], "dipole_D": 0.01, "symmetry_number": 6}, "TiF3I": {"spin": "singlet", "reacting_bonds": ["Ti–I 2.52 Å, order 1.19"], "dipole_D": 0.54, "symmetry_number": 3}, "AlFI2": {"spin": "singlet", "reacting_bonds": ["Al–F 1.64 Å, order 1.14"], "charges_e": ["Al +0.50"], "dipole_D": 0.93, "symmetry_number": 2}}, "reaction_enthalpy_at_298_K_kJ_mol": {"ωB97M-V": 11.5, "PW6B95-D3(BJ)": 8.0, "PBE0-D3(BJ)": 13.3, "r²SCAN-D4": 4.2, "CCSD(T)": 1.6, "range": "11.7 kJ/mol, of values near zero", "signs": "too near zero to tell"}, "of_which_zero_point_kJ_mol": 0.2, "reaction_entropy_at_298_K_J_mol_K": 24.8, "ωB97M-V_reaction_free_energy_at_1_bar_kJ_mol": {"100 °C": 2.1, "200 °C": -0.8, "300 °C": -3.6, "400 °C": -6.5}, "paths": [{"whole_spin": "singlet", "tries": 64, "path": "The lowest found. A lower one may exist.", "stages": [{"no_barrier": "On the potential the free reactants can fall together into an intermediate with both the old and the new bonds with no barrier. ωB97X-D3(BJ) single points at 25 places on that approach, from +0 to -110 kJ/mol over those molecules in their lowest spins, show none over 4 kJ/mol, though one between two of them wouldn't show, and that functional and basis tend to bind more than ωB97M-V does."}, {"no_barrier": "On the potential the free products can fall together into an intermediate with both the old and the new bonds with no barrier. ωB97X-D3(BJ) single points at 18 places on that approach, from +0 to -117 kJ/mol over those molecules in their lowest spins, show none over 4 kJ/mol, though one between two of them wouldn't show, and that functional and basis tend to bind more than ωB97M-V does."}], "lowest_complexes_found": [{"what": "an intermediate with both the old and the new bonds", "enthalpy_over_the_free_reactants_at_298_K_kJ_mol": {"ωB97M-V": -75.7, "PW6B95-D3(BJ)": -79.5, "PBE0-D3(BJ)": -73.3, "r²SCAN-D4": -79.0, "range": "6.2 kJ/mol, 8% of their mean size", "signs": "agree"}, "entropy_at_298_K_J_mol_K": -156.4, "parting": ["Ti–F 2.06 Å, order 0.35", "Al–I 2.61 Å, order 0.63"], "forming": ["Ti–I 2.72 Å, order 0.80", "Al–F 1.76 Å, order 0.69"], "charge_on_the_first_reactants_atoms_e": -0.11}, {"what": "the products' complex", "enthalpy_over_the_free_reactants_at_298_K_kJ_mol": {"ωB97M-V": -93.6, "PW6B95-D3(BJ)": -101.8, "PBE0-D3(BJ)": -88.1, "r²SCAN-D4": -104.9, "range": "16.8 kJ/mol, 17% of their mean size", "signs": "agree"}, "entropy_at_298_K_J_mol_K": -158.9, "parting": ["Ti–F 2.02 Å, order 0.39", "Al–I 4.29 Å, order 0.00"], "forming": ["Ti–I 2.49 Å, order 1.36", "Al–F 1.78 Å, order 0.66"], "other_bonds_between_the_two": ["F–Al 1.78 Å, order 0.66"], "charge_on_the_first_reactants_atoms_e": -0.14}]}], "rates": {"no_saddle": "The methods enter only by the reaction's free energy, so their agreement says nothing of the rate's error.", "°C": [100, 200, 300, 400], "log10_rate_constant_cm3_per_molecule_and_s": {"ωB97M-V": [-10.2, -9.9, -9.7, -9.7], "PW6B95-D3(BJ)": [-9.9, -9.7, -9.7, -9.6], "PBE0-D3(BJ)": [-10.3, -10.0, -9.8, -9.7], "r²SCAN-D4": [-9.7, -9.7, -9.6, -9.6], "CCSD(T)": [-9.7, -9.6, -9.6, -9.5], "range": [0.6, 0.4, 0.2, 0.2]}, "ωB97M-V_log10_chance_per_collision": [-0.5, -0.3, -0.2, -0.1], "ωB97M-V_limited_at_300_°C_by": "the reactants' meeting, so this is only a ceiling, and the need to line up can make the real rate far lower"}, "run_times": ["search over shapes, conformers and spins, with the learned potential OrbMol-v2, 4 runs (4 to 5 atoms): 13 to 19 s each on 4 vCPUs (AMD EPYC).", "ωB97X-D3(BJ) relaxations and vibrations, and single points in four functionals, in PySCF, 4 runs (4 to 5 atoms): 105 to 147 s each on 8 vCPUs (AMD EPYC).", "search for a reaction's path, with the learned potential OrbMol-v2 (9 atoms): 188 s on 16 vCPUs (AMD EPYC).", "ωB97X-D3(BJ) single points along a path, in PySCF, 2 runs (9 atoms): 399 to 537 s each on 16 vCPUs (AMD EPYC).", "ωB97X-D3(BJ) relaxation of a complex, its vibrations, and single points in four functionals, in PySCF, 3 runs (9 atoms): 1,048 to 1,122 s each on 16 vCPUs (AMD EPYC).", "CCSD(T) in a triple-zeta basis, and MP2 in that and a quadruple-zeta one, in PySCF, 4 runs (4 to 5 atoms): 117 to 581 s each on 8 vCPUs (AMD EPYC)."]}